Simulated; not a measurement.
{"material": "Pnma SrY₂O₄(001) on Pna2₁ CdP₂(010)", "family": "junctions of semiconductors and insulators", "design": {"substrate": "CdP2", "film": "SrY2O4", "fit": 1}, "method": "One abrupt interface between two stoichiometric slabs in vacuum, at 0 K, with the film strained to the substrate. Indices are on the axes of each space group's standard setting. Each crystal was relaxed beforehand in r²SCAN+rVV10 in VASP. The learned potential PET-MAD ranked its faces and endings, and with D3 chose the arrangement, and but for magnetic metals and some other magnets set the film's thinning and inner displacements and each slab's far face, which DFT holds as they are. r²SCAN+rVV10 in our DFT code (PAW, 480 eV, dipole correction) relaxed up to 6 Å on each side of the interface, and the same atoms of each slab alone, for up to three pairs of endings. The values are those of the pair with the highest work of separation less the cost of its two cuts, which is the potential's less what the bare slabs gain in DFT. Band edges are those of the unstrained bulk crystals in HSE06, plus any spin–orbit shift from r²SCAN in VASP, lined up by the atoms' potentials in each slab's middle, and followed to the interface along any field there.", "check_against_measurements": {"summary": "The valence offsets were compared with published measurements on 103 pairs, whatever face was measured, and the conduction offsets on 40, many of them derived from measured gaps. They were 0.91 and 0.93 eV off (root mean square). Half of the valence offsets were within 0.38 eV, but 19 missed by over 1 eV, and the worst by 3.9 eV. Sorted afterwards, those with a face that is said to be made neutral by a partly filled plane, or with a warning of a field, did no better than predicting no change, and those with a gap of over 6 eV were about 1.2 eV off. The work and the dipole are unchecked. About a fifth of the library was added after this comparison: most of its magnets, ordered alloys and semimetals, every crystal of over 24 atoms, and those with Pr, Nd or a noble gas.", "properties": {"valence offset": {"bar": "missed, with a mean error in a change of 0.92 eV, against a bar of 0.35 and 1.76 for predicting no change", "least_change_taken_as_resolved": "0.95 eV"}, "conduction offset": {"bar": "missed, with a mean error in a change of 0.70 eV, against a bar of 0.35 and 1.42 for predicting no change", "least_change_taken_as_resolved": "0.95 eV"}}}, "warnings": ["Only those faces of SrY₂O₄ that have small cells were tried, so it may have one of lower energy.", "Nothing tests how far the two crystals would react in time, or whether this interface could be grown. Other faces, endings or oxygen contents can give very different values."], "caution": "Some of these results are doubtful; see the notes after them.", "substrate": {"formula": "CdP2", "space_group": "Pna2_1", "lattice_lengths_A": [9.919, 5.402, 5.17], "face": "(010)", "cells_in_the_ending": 1, "outer_planes_before_relaxing": "Cd, P at 0.9 Å, P at 1.8 Å, CdP at 2.6 Å (the cut goes through a plane of P₂, and leaves it partly filled, with P)", "on_the_relaxed_bare_face": "each element's outermost atom lies at a depth of 0.0 Å for Cd and 0.3 Å for P", "hse06_gap_eV": 2.12, "r2scan_rvv10_gap_without_spin_orbit_coupling_eV": 1.6, "spin_orbit_coupling_included": true, "bare_ionisation_energy_eV": 4.51, "bare_electron_affinity_eV": 2.39}, "film": {"formula": "SrY2O4", "space_group": "Pnma", "lattice_lengths_A": [10.03, 3.404, 11.889], "face": "(001)", "cells_in_the_ending": 1, "outer_planes_before_relaxing": "O, O at 0.5 Å, Sr at 0.8 Å, Y₂ at 1.3 Å", "on_the_relaxed_bare_face": "each element's outermost atom lies at a depth of 0.0 Å for O, 0.8 Å for Sr and 0.9 Å for Y", "note": "The lattice lengths are the unstrained crystal's, and the bare levels the strained film's.", "hse06_gap_eV": 5.3, "r2scan_rvv10_gap_without_spin_orbit_coupling_eV": 4.25, "spin_orbit_coupling_included": true, "bare_ionisation_energy_eV": 6.4, "bare_electron_affinity_eV": 1.1}, "fit": "3 cells of SrY₂O₄(001) on 2 of CdP₂(010), with [100] along [100], in 102.6 Å² and 252 atoms; the film is strained by +1.3% and −1.1% in the plane and −0.1% along its normal", "values": {"valence_offset_eV": -2.08, "conduction_offset_eV": 1.11, "work_of_separation_J_per_m2": 0.79, "shortest_distance_across_A": 2.13, "interface_dipole_eV": -0.18, "alignment": "straddling (type I), with the lower conduction edge in CdP₂ and the higher valence edge in CdP₂"}, "standard_errors": {}, "definitions": {"valence_offset_eV": "The film's valence edge less the substrate's.", "conduction_offset_eV": "The film's conduction edge less the substrate's.", "work_of_separation_J_per_m2": "The energy to part the interface into two relaxed slabs, with the film still strained.", "shortest_distance_across_A": "The shortest distance between an atom of the substrate and one of the film.", "interface_dipole_eV": "How far joining raises the film's levels against the substrate's, from where a common vacuum level puts them."}, "search": ["the learned potential PET-MAD, with D3's dispersion, relaxed 32 placings, and has a work of separation of 0.94 J/m² for this one", "CdP₂ ends, before relaxing and in one cell of its face, in Cd, P at 0.9 Å, P at 1.8 Å, CdP at 2.6 Å (the cut goes through a plane of P₂, and leaves it partly filled, with P)", "SrY₂O₄ ends, before relaxing and in one cell of its face, in O, O at 0.5 Å, Sr at 0.8 Å, Y₂ at 1.3 Å"], "other_endings": [], "bonding": "shortest distance across 2.13 Å (O–Cd, the film's atom first); contacts within 1.17 times their covalent radii and 0.7 Å of both atoms' shortest: O–Cd 2.9 per nm² at 2.13–2.25 Å, Y–P 2.9 per nm² at 2.87–3.20 Å, Sr–P 4.9 per nm² at 3.16–3.39 Å", "structure": {"cell_A": [[0.0, 9.919, 0.0], [-10.34, 0.0, 0.0], [0.0, 0.0, 56.0]], "symbols": "Cd P P P Cd P P Cd P P Cd P P Cd P P Cd P P Cd P P Cd P P Cd P P Cd P P Cd P P Cd P P Cd P P P Cd Cd P P P Cd P P Cd P P Cd P P Cd P P Cd P P Cd P P Cd P P Cd P P Cd P P Cd P P Cd P P Cd P P P Cd O O Sr Y Y O O O O Y Y Sr O O O O Sr Y Y O O O O Y Y Sr O O O O Sr Y Y O O O O Y Y Sr O O O O Sr Y Y O O O O Y Y Sr O O O O Sr Y Y O O O O Y Y Sr O O O O Sr Y Y O O O O Y Y Sr O O O O Sr Y Y O O O O Y Y Sr O O O O Sr Y Y O O O O Y Y Sr O O O O Sr Y Y O O O O Y Y Sr O O O O Sr Y Y O O O O Y Y Sr O O O O Sr Y Y O O O O Y Y Sr O O O O Sr Y Y O O O O Y Y Sr O O", "substrate_atoms": 84, "positions_from_the_learned_potential_A": [[-5.3, 1.21, 6.78], [-2.01, 9.59, 7.2], [-3.31, 1.17, 8.26], [-0.75, 8.57, 8.66], [-2.78, 3.35, 9.43], [-4.47, 9.91, 9.71], [-4.5, 5.18, 9.82], [-2.53, 8.37, 10.53], [-0.75, 3.81, 10.87], [-3.4, 6.15, 11.43], [-5.18, 1.51, 11.68], [-1.83, 4.93, 12.39], [-1.81, 9.86, 12.6], [-5.17, 6.48, 13.29], [-3.38, 1.19, 13.51], [-0.79, 8.73, 14.15], [-2.58, 3.44, 14.37], [-4.4, 0.06, 15.06], [-4.4, 5.02, 15.31], [-2.58, 8.4, 15.99], [-0.79, 3.77, 16.21], [-3.38, 6.15, 16.85], [-5.17, 1.52, 17.07], [-1.81, 4.9, 17.76], [-1.81, 9.86, 18.01], [-5.17, 6.48, 18.69], [-3.38, 1.19, 18.92], [-0.79, 8.73, 19.55], [-2.58, 3.44, 19.77], [-4.35, 0.06, 20.47], [-4.37, 5.14, 20.8], [-2.6, 8.36, 21.48], [-0.74, 3.66, 21.58], [-3.26, 5.98, 22.5], [-4.85, 1.74, 22.46], [-1.8, 4.48, 23.28], [-1.7, 0.02, 23.36], [-4.96, 4.86, 24.48], [-3.31, 1.08, 24.44], [-0.85, 8.73, 24.97], [-4.56, 9.31, 25.09], [-3.15, 7.17, 25.01], [-0.13, 1.21, 6.78], [-7.18, 9.59, 7.2], [-8.48, 1.17, 8.26], [-5.92, 8.57, 8.66], [-7.95, 3.35, 9.43], [-9.64, 9.91, 9.71], [-9.67, 5.18, 9.82], [-7.7, 8.37, 10.53], [-5.92, 3.81, 10.87], [-8.57, 6.15, 11.43], [-0.01, 1.51, 11.68], [-7.0, 4.93, 12.39], [-6.98, 9.86, 12.6], [-10.34, 6.48, 13.29], [-8.55, 1.19, 13.51], [-5.96, 8.73, 14.15], [-7.75, 3.44, 14.37], [-9.57, 0.06, 15.06], [-9.57, 5.02, 15.31], [-7.75, 8.4, 15.99], [-5.96, 3.77, 16.21], [-8.55, 6.15, 16.85], [-10.34, 1.52, 17.07], [-6.98, 4.9, 17.76], [-6.98, 9.86, 18.01], [-10.34, 6.48, 18.69], [-8.55, 1.19, 18.92], [-5.96, 8.73, 19.55], [-7.75, 3.44, 19.77], [-9.59, 0.06, 20.45], [-9.58, 5.0, 20.7], [-7.86, 8.28, 21.23], [-5.95, 3.83, 21.59], [-8.57, 6.07, 22.3], [-10.11, 1.55, 22.59], [-7.25, 4.51, 23.23], [-6.9, 0.22, 22.77], [-0.23, 6.41, 23.92], [-8.28, 0.92, 24.31], [-5.63, 8.51, 23.37], [-8.99, 8.98, 25.16], [-7.16, 7.1, 24.83], [-8.43, 8.67, 49.22], [-10.16, 1.85, 48.66], [-8.44, 6.49, 48.46], [-8.43, 2.99, 48.06], [-10.16, 9.6, 48.31], [-10.16, 4.67, 47.98], [-10.16, 7.52, 46.95], [-8.44, 0.3, 46.63], [-8.44, 3.32, 45.93], [-8.43, 8.25, 45.53], [-10.16, 4.86, 45.56], [-10.16, 1.49, 45.14], [-8.44, 6.11, 44.74], [-10.16, 8.88, 44.31], [-10.16, 3.92, 43.51], [-8.43, 1.2, 43.03], [-10.16, 6.52, 42.72], [-10.16, 9.81, 42.26], [-8.43, 3.31, 42.26], [-8.43, 8.29, 41.87], [-8.43, 5.33, 41.15], [-10.16, 2.78, 40.72], [-10.16, 9.74, 40.01], [-10.16, 4.8, 39.61], [-8.43, 8.22, 39.62], [-8.43, 1.59, 39.16], [-10.16, 6.91, 38.84], [-8.43, 4.19, 38.37], [-8.43, 9.15, 37.57], [-10.16, 1.95, 37.1], [-8.43, 6.55, 36.78], [-8.43, 3.26, 36.32], [-10.16, 9.76, 36.33], [-10.16, 4.78, 35.93], [-10.16, 7.74, 35.21], [-8.43, 0.37, 34.79], [-8.43, 3.33, 34.07], [-8.43, 8.27, 33.68], [-10.16, 4.85, 33.68], [-10.16, 1.56, 33.22], [-8.43, 6.16, 32.91], [-10.16, 8.88, 32.43], [-10.15, 3.91, 31.65], [-8.42, 1.19, 31.19], [-10.16, 6.49, 30.81], [-10.16, 9.85, 30.4], [-8.43, 3.3, 30.41], [-8.43, 8.29, 30.04], [-8.37, 5.3, 29.32], [-10.15, 2.67, 28.95], [-10.19, 9.71, 28.16], [-10.16, 4.7, 27.69], [-8.46, 8.1, 27.87], [-8.44, 1.6, 27.35], [-10.16, 6.87, 27.37], [-8.42, 3.89, 26.7], [-1.54, 8.67, 49.22], [-3.26, 1.85, 48.66], [-1.54, 6.49, 48.46], [-1.54, 2.99, 48.06], [-3.26, 9.6, 48.31], [-3.27, 4.67, 47.98], [-3.27, 7.52, 46.95], [-1.54, 0.3, 46.63], [-1.54, 3.32, 45.93], [-1.54, 8.25, 45.53], [-3.27, 4.86, 45.56], [-3.26, 1.49, 45.14], [-1.54, 6.11, 44.74], [-3.26, 8.88, 44.31], [-3.26, 3.92, 43.51], [-1.54, 1.2, 43.03], [-3.26, 6.52, 42.72], [-3.26, 9.81, 42.26], [-1.54, 3.31, 42.26], [-1.54, 8.29, 41.87], [-1.54, 5.33, 41.15], [-3.26, 2.78, 40.72], [-3.26, 9.74, 40.01], [-3.26, 4.8, 39.61], [-1.54, 8.22, 39.62], [-1.54, 1.59, 39.16], [-3.26, 6.91, 38.84], [-1.54, 4.19, 38.37], [-1.54, 9.15, 37.57], [-3.26, 1.95, 37.1], [-1.54, 6.55, 36.78], [-1.54, 3.26, 36.32], [-3.26, 9.76, 36.33], [-3.26, 4.78, 35.93], [-3.26, 7.74, 35.21], [-1.54, 0.37, 34.79], [-1.54, 3.33, 34.07], [-1.54, 8.27, 33.68], [-3.26, 4.85, 33.68], [-3.26, 1.56, 33.22], [-1.54, 6.16, 32.91], [-3.26, 8.88, 32.43], [-3.27, 3.9, 31.66], [-1.56, 1.18, 31.21], [-3.27, 6.49, 30.83], [-3.27, 9.83, 30.38], [-1.53, 3.29, 30.41], [-1.55, 8.28, 30.05], [-1.58, 5.28, 29.35], [-3.3, 2.66, 28.89], [-3.27, 9.69, 28.08], [-3.22, 4.69, 27.73], [-1.51, 8.1, 27.89], [-1.56, 1.57, 27.26], [-3.24, 6.86, 27.24], [-1.54, 3.86, 26.71], [-4.99, 8.67, 49.22], [-6.71, 1.85, 48.66], [-4.99, 6.49, 48.46], [-4.99, 2.99, 48.06], [-6.71, 9.6, 48.31], [-6.72, 4.67, 47.98], [-6.71, 7.52, 46.95], [-4.99, 0.3, 46.63], [-4.99, 3.32, 45.93], [-4.99, 8.25, 45.53], [-6.71, 4.86, 45.56], [-6.71, 1.49, 45.14], [-4.99, 6.11, 44.74], [-6.71, 8.88, 44.31], [-6.71, 3.92, 43.51], [-4.99, 1.2, 43.03], [-6.71, 6.52, 42.72], [-6.71, 9.81, 42.26], [-4.99, 3.31, 42.26], [-4.99, 8.29, 41.87], [-4.99, 5.33, 41.15], [-6.71, 2.78, 40.72], [-6.71, 9.74, 40.01], [-6.71, 4.8, 39.61], [-4.99, 8.22, 39.62], [-4.99, 1.59, 39.16], [-6.71, 6.91, 38.84], [-4.99, 4.19, 38.37], [-4.99, 9.15, 37.57], [-6.71, 1.95, 37.1], [-4.99, 6.55, 36.78], [-4.99, 3.26, 36.32], [-6.71, 9.76, 36.33], [-6.71, 4.78, 35.93], [-6.71, 7.74, 35.21], [-4.99, 0.37, 34.79], [-4.99, 3.33, 34.07], [-4.99, 8.27, 33.68], [-6.71, 4.85, 33.68], [-6.71, 1.56, 33.22], [-4.99, 6.16, 32.91], [-6.71, 8.88, 32.43], [-6.71, 3.9, 31.66], [-4.99, 1.17, 31.19], [-6.71, 6.49, 30.84], [-6.71, 9.82, 30.38], [-4.99, 3.29, 30.41], [-4.99, 8.28, 29.99], [-5.0, 5.28, 29.28], [-6.67, 2.69, 28.88], [-6.7, 9.7, 28.08], [-6.74, 4.73, 27.7], [-4.99, 8.13, 27.82], [-5.0, 1.61, 27.3], [-6.71, 6.9, 27.05], [-4.97, 3.99, 26.46]], "relaxed_positions_A": [[-5.3, 1.21, 6.78], [-2.01, 9.59, 7.2], [-3.31, 1.17, 8.26], [-0.75, 8.57, 8.66], [-2.78, 3.35, 9.43], [-4.47, 9.91, 9.71], [-4.5, 5.18, 9.82], [-2.53, 8.37, 10.53], [-0.75, 3.81, 10.87], [-3.4, 6.15, 11.43], [-5.18, 1.51, 11.68], [-1.83, 4.93, 12.39], [-1.81, 9.86, 12.6], [-5.17, 6.48, 13.29], [-3.38, 1.19, 13.51], [-0.79, 8.73, 14.15], [-2.58, 3.44, 14.37], [-4.4, 0.06, 15.06], [-4.4, 5.02, 15.31], [-2.58, 8.4, 15.99], [-0.79, 3.77, 16.21], [-3.38, 6.15, 16.85], [-5.17, 1.52, 17.07], [-1.81, 4.9, 17.76], [-1.81, 9.86, 18.01], [-5.17, 6.48, 18.69], [-3.38, 1.19, 18.92], [-0.79, 8.73, 19.55], [-2.58, 3.44, 19.77], [-4.35, 0.04, 20.47], [-4.34, 5.16, 20.83], [-2.58, 8.36, 21.47], [-0.72, 3.65, 21.58], [-3.22, 5.97, 22.56], [-4.82, 1.67, 22.49], [-1.81, 4.4, 23.3], [-1.69, -0.01, 23.38], [-5.13, 4.88, 24.57], [-3.3, 1.04, 24.5], [-0.8, 8.59, 24.86], [-4.6, 9.3, 25.13], [-3.15, 7.2, 25.03], [-0.13, 1.21, 6.78], [-7.18, 9.59, 7.2], [-8.48, 1.17, 8.26], [-5.92, 8.57, 8.66], [-7.95, 3.35, 9.43], [-9.64, 9.91, 9.71], [-9.67, 5.18, 9.82], [-7.7, 8.37, 10.53], [-5.92, 3.81, 10.87], [-8.57, 6.15, 11.43], [-0.01, 1.51, 11.68], [-7.0, 4.93, 12.39], [-6.98, 9.86, 12.6], [-10.34, 6.48, 13.29], [-8.55, 1.19, 13.51], [-5.96, 8.73, 14.15], [-7.75, 3.44, 14.37], [-9.57, 0.06, 15.06], [-9.57, 5.02, 15.31], [-7.75, 8.4, 15.99], [-5.96, 3.77, 16.21], [-8.55, 6.15, 16.85], [-10.34, 1.52, 17.07], [-6.98, 4.9, 17.76], [-6.98, 9.86, 18.01], [-10.34, 6.48, 18.69], [-8.55, 1.19, 18.92], [-5.96, 8.73, 19.55], [-7.75, 3.44, 19.77], [-9.59, 0.05, 20.46], [-9.54, 5.03, 20.74], [-7.85, 8.28, 21.23], [-5.88, 3.75, 21.52], [-8.46, 6.04, 22.36], [-10.1, 1.53, 22.62], [-7.17, 4.39, 23.15], [-6.94, 0.24, 22.78], [-0.21, 6.31, 23.87], [-8.25, 1.02, 24.36], [-5.68, 8.52, 23.41], [-9.05, 9.22, 25.36], [-7.27, 7.35, 24.97], [-8.44, 8.7, 49.29], [-10.16, 1.88, 48.74], [-8.44, 6.51, 48.53], [-8.44, 3.01, 48.14], [-10.16, 9.63, 48.38], [-10.17, 4.7, 48.05], [-10.16, 7.55, 47.02], [-8.44, 0.33, 46.7], [-8.44, 3.34, 46.0], [-8.44, 8.27, 45.6], [-10.16, 4.88, 45.63], [-10.16, 1.51, 45.21], [-8.44, 6.13, 44.81], [-10.16, 8.91, 44.38], [-10.16, 3.95, 43.58], [-8.44, 1.23, 43.11], [-10.16, 6.55, 42.79], [-10.16, 9.83, 42.33], [-8.44, 3.33, 42.33], [-8.44, 8.31, 41.94], [-8.44, 5.35, 41.22], [-10.16, 2.81, 40.8], [-10.16, 9.77, 40.08], [-10.16, 4.83, 39.69], [-8.44, 8.25, 39.69], [-8.44, 1.61, 39.23], [-10.16, 6.94, 38.91], [-8.44, 4.22, 38.44], [-8.44, 9.17, 37.64], [-10.16, 1.98, 37.17], [-8.44, 6.57, 36.85], [-8.44, 3.29, 36.39], [-10.16, 9.79, 36.4], [-10.16, 4.81, 36.0], [-10.16, 7.77, 35.29], [-8.44, 0.39, 34.86], [-8.44, 3.35, 34.15], [-8.44, 8.29, 33.75], [-10.16, 4.88, 33.76], [-10.16, 1.59, 33.29], [-8.44, 6.19, 32.98], [-10.16, 8.91, 32.51], [-10.16, 3.94, 31.71], [-8.43, 1.22, 31.24], [-10.17, 6.52, 30.89], [-10.17, 9.86, 30.48], [-8.44, 3.34, 30.48], [-8.43, 8.32, 30.12], [-8.38, 5.34, 29.39], [-10.16, 2.72, 29.0], [-10.24, 9.73, 28.25], [-10.16, 4.74, 27.75], [-8.47, 8.14, 27.96], [-8.44, 1.65, 27.45], [-10.16, 6.91, 27.42], [-8.42, 3.94, 26.77], [-1.55, 8.7, 49.29], [-3.27, 1.88, 48.74], [-1.55, 6.51, 48.53], [-1.55, 3.01, 48.14], [-3.27, 9.63, 48.38], [-3.27, 4.7, 48.05], [-3.27, 7.55, 47.02], [-1.55, 0.33, 46.7], [-1.55, 3.34, 46.0], [-1.55, 8.27, 45.6], [-3.27, 4.88, 45.63], [-3.27, 1.51, 45.21], [-1.55, 6.13, 44.81], [-3.27, 8.91, 44.38], [-3.27, 3.95, 43.58], [-1.55, 1.23, 43.11], [-3.27, 6.55, 42.79], [-3.27, 9.83, 42.33], [-1.55, 3.33, 42.33], [-1.55, 8.31, 41.94], [-1.55, 5.35, 41.22], [-3.27, 2.81, 40.8], [-3.27, 9.77, 40.08], [-3.27, 4.83, 39.69], [-1.55, 8.25, 39.69], [-1.55, 1.61, 39.23], [-3.27, 6.94, 38.91], [-1.55, 4.22, 38.44], [-1.55, 9.17, 37.64], [-3.27, 1.98, 37.17], [-1.55, 6.57, 36.85], [-1.55, 3.29, 36.39], [-3.27, 9.79, 36.4], [-3.27, 4.81, 36.0], [-3.27, 7.77, 35.29], [-1.55, 0.39, 34.86], [-1.55, 3.35, 34.15], [-1.55, 8.29, 33.75], [-3.27, 4.88, 33.76], [-3.27, 1.59, 33.29], [-1.55, 6.19, 32.98], [-3.27, 8.91, 32.51], [-3.27, 3.93, 31.71], [-1.56, 1.21, 31.26], [-3.27, 6.51, 30.92], [-3.27, 9.84, 30.45], [-1.54, 3.32, 30.47], [-1.57, 8.29, 30.11], [-1.59, 5.31, 29.39], [-3.3, 2.7, 28.94], [-3.28, 9.71, 28.14], [-3.22, 4.73, 27.8], [-1.52, 8.13, 27.94], [-1.56, 1.62, 27.34], [-3.25, 6.88, 27.22], [-1.54, 3.91, 26.77], [-4.99, 8.7, 49.29], [-6.72, 1.88, 48.74], [-4.99, 6.51, 48.53], [-4.99, 3.01, 48.14], [-6.72, 9.63, 48.38], [-6.72, 4.7, 48.05], [-6.72, 7.55, 47.02], [-4.99, 0.33, 46.7], [-4.99, 3.34, 46.0], [-4.99, 8.27, 45.6], [-6.72, 4.88, 45.63], [-6.72, 1.51, 45.21], [-4.99, 6.13, 44.81], [-6.72, 8.91, 44.38], [-6.72, 3.95, 43.58], [-4.99, 1.23, 43.11], [-6.72, 6.55, 42.79], [-6.72, 9.83, 42.33], [-4.99, 3.33, 42.33], [-4.99, 8.31, 41.94], [-4.99, 5.35, 41.22], [-6.72, 2.81, 40.8], [-6.72, 9.77, 40.08], [-6.72, 4.83, 39.69], [-4.99, 8.25, 39.69], [-4.99, 1.61, 39.23], [-6.72, 6.94, 38.91], [-4.99, 4.22, 38.44], [-4.99, 9.17, 37.64], [-6.72, 1.98, 37.17], [-4.99, 6.57, 36.85], [-4.99, 3.29, 36.39], [-6.72, 9.79, 36.4], [-6.72, 4.81, 36.0], [-6.72, 7.77, 35.29], [-4.99, 0.39, 34.86], [-4.99, 3.35, 34.15], [-4.99, 8.29, 33.75], [-6.72, 4.88, 33.76], [-6.72, 1.59, 33.29], [-4.99, 6.19, 32.98], [-6.72, 8.91, 32.51], [-6.71, 3.93, 31.72], [-4.99, 1.2, 31.24], [-6.71, 6.52, 30.94], [-6.71, 9.84, 30.46], [-4.99, 3.32, 30.47], [-4.99, 8.29, 30.06], [-5.0, 5.32, 29.34], [-6.67, 2.74, 28.94], [-6.7, 9.72, 28.17], [-6.75, 4.78, 27.79], [-4.99, 8.15, 27.89], [-5.0, 1.64, 27.36], [-6.73, 6.94, 27.12], [-4.97, 4.05, 26.53]], "largest_force_eV_per_A": 0.068}, "notes_on_the_results": {"warnings": ["CdP₂'s bare levels, and so the dipole, are those of its partly filled plane, and may be far from a real surface's. So may the line-up, where the crystals hardly bond.", "The joined cell has rearranged, moving an atom of Cd in CdP₂ by 2.2 Å, and another search could end elsewhere."]}, "run_times": ["structure search with the learned potential PET-MAD and D3 (252 atoms): 499 s on 16 vCPUs (AMD EPYC).", "r²SCAN+rVV10 potentials and edges of a bulk crystal in our DFT code, 2 runs (12 to 28 atoms): 7 to 9 s each on 16 vCPUs (AMD EPYC).", "HSE06 band edges of a bulk crystal in our DFT code (12 atoms): 13 s on 16 vCPUs (AMD EPYC).", "HSE06 band edges of a bulk crystal in our DFT code (28 atoms): 7 s on 60 vCPUs (AMD EPYC).", "r²SCAN+rVV10 relaxation of a slab in our DFT code, 3 runs (84 to 252 atoms): 98 to 2,420 s each on 16 vCPUs (Intel Xeon).", "r²SCAN+rVV10 single point of a slab in our DFT code, 3 runs (84 to 252 atoms): 38 to 706 s each on 16 vCPUs (Intel Xeon)."]}